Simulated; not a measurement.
{"series": "Substitutional Rh at the ⟨100⟩ edge dislocation in bcc elements", "what_changes": "the host", "about": "These values are gathered from the members' own records, and the series may have further members that aren't given here. A pair of members is compared in the methods that have both. The methods disagree on it if two put it in opposite orders, each by more than any stated margin, and it's otherwise too close to tell if one is within that margin. Signs are counted likewise. A percentage is null where the mean size is within the margin. Agreement between methods doesn't show that they're right.", "quantities": [{"quantity": "the binding energy at the best place found, in eV (positive for attraction)", "methods_and_checks": ["Plane-wave PAW DFT, on periodic arrays of dislocations 1 to 4 nm apart. PBEsol relaxed the structures, or RPBE those of Fe, Co and Ni, and the other methods are single points. This kind of calculation narrowly missed its check against measurements. r²SCAN gave 9 of 13 bindings within a factor of 1.5 (median error 18%), while H in Al, N in Fe, O in Ta and Ag in Al were 36 to 70% too weak. Differences between like cases had 13 of 16 signs right, but a median error of 53%, where 50% was allowed. That covers only the hosts Al, Fe, Ni, Cu, Ag, Ta and W."], "members": [{"member": "Mo", "PBEsol": 1.43, "r²SCAN": 1.49, "RPBE": 1.33}, {"member": "Ta", "PBEsol": 0.83, "r²SCAN": 0.89, "RPBE": 0.84}, {"member": "W", "PBEsol": 1.89, "r²SCAN": 1.97, "RPBE": 1.78}], "agreement": {"margin": 0.03, "all methods": {"on_each_member's_sign": {"agree": 3, "disagree": 0}, "on_each_pair's_order": {"agree": 3, "disagree": 0}}, "r²SCAN against PBEsol": {"on_each_member's_sign": {"agree": 3, "disagree": 0}, "on_each_pair's_order": {"agree": 3, "disagree": 0}, "mean_difference": 0.0667, "mean_absolute_difference_as_percent_of_the_mean_size": 4.8, "mean_absolute_difference_in_changes_between_members_as_percent_of_their_mean_size": 1.9}, "RPBE against PBEsol": {"on_each_member's_sign": {"agree": 3, "disagree": 0}, "on_each_pair's_order": {"agree": 3, "disagree": 0}, "mean_difference": -0.0667, "mean_absolute_difference_as_percent_of_the_mean_size": 5.3, "mean_absolute_difference_in_changes_between_members_as_percent_of_their_mean_size": 11.3}}}]}